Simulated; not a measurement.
{"reaction": "WO2Cl2 + (CH3)2NNH2 → WO2(CH3N(CH3)NH)Cl + HCl", "what": "Protolysis in the gas: the CH3N(CH3)NH of (CH3)2NNH2 takes the place of Cl on W, and that leaves with its H.", "about": "One reaction of two uncharged molecules in the gas. The first is a precursor for atomic layer or chemical vapour deposition, a fragment of one or the product of its earlier exchanges, and the other a co-reactant, etchant, by-product or radical that it may meet. Such reactions run where doses overlap, and are only analogues of those on a surface. The reaction was listed by rule, so the same pair may react faster in another way, and its molecules may never have been made. Each is taken as a monomer, though some, such as BH3 and many of Al's, dimerise. Formulas show which atoms are joined, and no multiple bonds.", "method": {"program": "PySCF 2.15.1, in Gaussian basis sets with density fitting. Elements beyond Kr have scalar-relativistic core potentials, and lighter ones no relativity.", "search": "The learned potential OrbMol-v2 searched each molecule's shapes, conformers and spins. It sought the path from random guesses with the bonds half made, and by drawing the free molecules together, and followed each saddle down on both sides. Isomers of one complex are taken to interconvert freely.", "structures": "The lowest few forms of each molecule and the lowest path's saddles were relaxed in ωB97X-D3(BJ), in def2-TZVP with def2-SVP on C and H. So were that path's intermediates, and the reactants' complex and the deepest one where the potential binds them by over 34 kJ/mol, in one whole spin. That functional also gave the harmonic vibrations (by finite differences), the dipoles, the Mayer bond orders and the Hirshfeld charges, whose free atoms are spherical, spin-restricted Hartree–Fock ones.", "energies": "Single points on those structures in def2-TZVPD, with no counterpoise correction. ωB97M-V is the main method, and each molecule has the spin that is lowest in it. Open shells are unrestricted, and so is a singlet saddle, pair's complex or molecule with a partly filled d shell, where ωB97X-D3(BJ) finds that lower. Those states were tested for stability only in that functional, from which the others start. The d⁰ molecules of Cr, Ru and Os were tested too, unless a doubt says otherwise, but are taken as open shells only where all four functionals prefer that by 8 kJ/mol or more, since exact exchange favours it. Other singlet molecules are restricted and untested. r²SCAN has no exact exchange, and usually puts barriers too low. Spin–orbit coupling is left out, but for the levels of free O, OH and halogen atoms, which are from separate first-order PBE0 runs in our DFT code.", "CCSD(T)": "On restricted Hartree–Fock orbitals with a frozen core, in def2-TZVPP, plus MP2's change on going to def2-QZVPP. It isn't extrapolated to a complete basis. Transition metals' outer s and p shells, and the d shells of Ga to Br and In to I, are correlated in these valence bases with no counterpoise correction, which overbinds their saddles and complexes (by up to 26 kJ/mol, or 39%, in a few tests in MP2).", "thermal_terms": "Ideal gases at 1 bar, of rigid rotors with unscaled harmonic vibrations, each in one conformer. The entropy of modes under about 100 cm⁻¹ is damped by Grimme's formula. All the methods share these terms.", "rates": "Transition-state theory from the free reactants over each saddle, with Eckart's tunnelling. That is in series with their meeting, as hard spheres 5 Å across, and with the products' parting, by detailed balance with such a meeting (or for a single product, with its falling apart at kT/h). They're forward rates, in the limit of high pressure, with any complex in a steady state. An error of 10 kJ/mol changes one eightfold at 300 °C. The shared entropies' error can be tenfold too, and isn't in the spread."}, "known_errors": ["Against measurements on small molecules, ωB97M-V missed three of our five marks. Its reaction enthalpies are off by 7 kJ/mol on average (8%) in 27 cases with no transition metal, which passed, and by 20 (24%) in 14 with one, which missed. Its 16 rates of abstraction are off threefold on average, which passed. Its 12 other rates are off twentyfold, and their changes between like cases by 106%, which missed. The worst are its only two of transition metals: Ti(NMe2)4 with NH3 is ten million times too slow, for no known reason, and Fe(CO)4 with H2, which changes spin, 20,000 times too fast. Its 20 activation energies are off by 7 kJ/mol (42%), which missed. In that order CCSD(T), which lacks that Ti case, is off by 6%, 16%, elevenfold, eightfold and 21%. Four more cases have no calculated rate. Nearly all the rates are of silanes and germanes, and none is of Mo, W, Ru, Rh or Ir, nor of an exchange between centres, a silylation, an addition to an oxo or a transfer of O.", "In 47 random cases with a rate, most of them small, a separate search from other random starts gave one over ten times higher in 1 (2%), by 300,000 times, and over ten times lower in 2.", "DFT refines only the potential's lowest saddle for a stage, unless that fails. "], "molecules": {"WO2Cl2": {"spin": "singlet", "reacting_bonds": ["W–Cl 2.25 Å, order 1.09"], "charges_e": ["W +0.78"], "dipole_D": 1.84, "symmetry_number": 2}, "(CH3)2NNH2": {"spin": "singlet", "reacting_bonds": ["H–N 1.01 Å, order 0.99"], "dipole_D": 1.7, "symmetry_number": 1}, "WO2(CH3N(CH3)NH)Cl": {"spin": "singlet", "reacting_bonds": ["W–N 1.95 Å, order 1.00; summed over that group's 2 donor atoms, 1.28"], "charges_e": ["W +0.73"], "dipole_D": 6.86, "symmetry_number": 1}, "HCl": {"spin": "singlet", "reacting_bonds": ["H–Cl 1.28 Å, order 0.99"], "dipole_D": 1.26, "symmetry_number": 1}}, "reaction_enthalpy_at_298_K_kJ_mol": {"ωB97M-V": -7.5, "PW6B95-D3(BJ)": -4.8, "PBE0-D3(BJ)": -3.7, "r²SCAN-D4": -0.5, "CCSD(T)": -12.8, "range": "12.3 kJ/mol, of values near zero", "signs": "too near zero to tell"}, "of_which_zero_point_kJ_mol": -12.0, "reaction_entropy_at_298_K_J_mol_K": -30.3, "ωB97M-V_reaction_free_energy_at_1_bar_kJ_mol": {"100 °C": 4.1, "200 °C": 7.2, "300 °C": 10.2, "400 °C": 13.1}, "paths": [{"whole_spin": "singlet", "tries": 128, "path": "The lowest found. A lower one may exist.", "stages": [{"saddle_between": "the reactants' complex and the products' complex, by descents on the potential, whose saddle is like this one", "imaginary_mode_cm-1": "634i", "enthalpy_over_the_free_reactants_at_298_K_kJ_mol": {"ωB97M-V": 7.3, "PW6B95-D3(BJ)": 9.4, "PBE0-D3(BJ)": 1.1, "r²SCAN-D4": -0.9, "CCSD(T)": -0.1, "range": "10.3 kJ/mol, of values near zero", "signs": "too near zero to tell"}, "of_which_zero_point_kJ_mol": -8.7, "entropy_at_298_K_J_mol_K": -186.5, "parting": ["W–Cl 2.99 Å, order 0.26", "H–N 1.41 Å, order 0.28"], "forming": ["W–N 2.06 Å, order 0.75; summed over that group's 2 donor atoms, 1.02", "H–Cl 1.46 Å, order 0.66"], "charge_on_the_first_reactants_atoms_e": -0.29, "structure_Å": "W 0.00 0.00 0.00; Cl -1.85 2.35 -0.04; Cl -1.16 -0.66 -1.86; O 1.09 1.23 -0.43; O 0.98 -1.32 0.41; C -1.30 -1.77 2.38; H -0.21 -1.92 2.38; H -1.78 -2.67 1.97; H -1.67 -1.59 3.40; N -1.64 -0.63 1.51; C -3.09 -0.38 1.49; H -3.45 -0.13 2.50; H -3.32 0.43 0.79; H -3.58 -1.30 1.14; N -0.84 0.53 1.80; H -0.44 0.54 2.73; H -1.44 1.64 1.17"}], "lowest_complexes_found": [{"what": "the reactants' complex", "enthalpy_over_the_free_reactants_at_298_K_kJ_mol": {"ωB97M-V": -101.3, "PW6B95-D3(BJ)": -96.2, "PBE0-D3(BJ)": -96.7, "r²SCAN-D4": -98.8, "range": "5.1 kJ/mol, 5% of their mean size", "signs": "agree"}, "entropy_at_298_K_J_mol_K": -188.9, "parting": ["W–Cl 2.35 Å, order 0.91", "H–N 1.02 Å, order 0.97"], "forming": ["W–N 2.30 Å, order 0.47; summed over that group's 2 donor atoms, 0.51", "H–Cl 2.51 Å, order 0.04"], "charge_on_the_first_reactants_atoms_e": -0.29}]}], "rates": {"°C": [100, 200, 300, 400], "log10_rate_constant_cm3_per_molecule_and_s": {"ωB97M-V": [-17.1, -16.8, -16.5, -16.3], "PW6B95-D3(BJ)": [-17.4, -17.0, -16.7, -16.5], "PBE0-D3(BJ)": [-16.3, -16.1, -16.0, -15.9], "r²SCAN-D4": [-16.1, -16.0, -15.8, -15.7], "CCSD(T)": [-16.2, -16.0, -15.9, -15.8], "range": [1.3, 1.0, 0.9, 0.8]}, "ωB97M-V_log10_chance_per_collision": [-7.6, -7.3, -7.1, -7.0], "ωB97M-V_limited_at_300_°C_by": "a saddle", "ωB97M-V_tunnelling_factor_at_the_highest_saddle": [1.3, 1.2, 1.1, 1.1]}, "run_times": ["search over shapes, conformers and spins, with the learned potential OrbMol-v2, 4 runs (2 to 15 atoms): 10 to 51 s each on 4 vCPUs (AMD EPYC, Intel Xeon).", "ωB97X-D3(BJ) relaxations and vibrations, and single points in four functionals, in PySCF, 2 runs (5 to 15 atoms): 180 to 1,585 s each on 8 vCPUs (AMD EPYC).", "ωB97X-D3(BJ) relaxations and vibrations, and single points in four functionals, in PySCF, 2 runs (2 to 12 atoms): 8 to 291 s each on 4 vCPUs (AMD EPYC).", "search for a reaction's path, with the learned potential OrbMol-v2, 2 runs (17 atoms): 474 to 594 s each on 16 vCPUs (AMD EPYC, Intel Xeon).", "ωB97X-D3(BJ) saddle search and vibrations, and single points in four functionals, in PySCF (17 atoms): 946 s on 16 vCPUs (AMD EPYC).", "ωB97X-D3(BJ) relaxation of a complex, its vibrations, and single points in four functionals, in PySCF (17 atoms): 1,063 s on 16 vCPUs (AMD EPYC).", "CCSD(T) in a triple-zeta basis, and MP2 in that and a quadruple-zeta one, in PySCF, 2 runs (15 to 17 atoms): 3,212 to 5,870 s each on 32 vCPUs (AMD EPYC, Intel Xeon).", "CCSD(T) in a triple-zeta basis, and MP2 in that and a quadruple-zeta one, in PySCF, 2 runs (5 to 12 atoms): 248 to 357 s each on 8 vCPUs (AMD EPYC).", "CCSD(T) in a triple-zeta basis, and MP2 in that and a quadruple-zeta one, in PySCF (2 atoms): 4 s on 4 vCPUs (AMD EPYC)."]}